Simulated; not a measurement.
{"material": "R-3c AlF₃(10-14) on Fm-3m PbS(110)", "family": "junctions of semiconductors and insulators", "design": {"substrate": "PbS", "film": "AlF3", "fit": 1}, "method": "One abrupt interface between two stoichiometric slabs in vacuum, at 0 K, with the film strained to the substrate. Indices are on the axes of each space group's standard setting. Each crystal was relaxed beforehand in r²SCAN+rVV10 in VASP. The learned potential PET-MAD ranked its faces and endings, and with D3 chose the arrangement, and but for magnetic metals and some other magnets set the film's thinning and inner displacements and each slab's far face, which DFT holds as they are. r²SCAN+rVV10 in our DFT code (PAW, 480 eV, dipole correction) relaxed up to 6 Å on each side of the interface, and the same atoms of each slab alone, for up to three pairs of endings. The values are those of the pair with the highest work of separation less the cost of its two cuts, which is the potential's. Band edges are those of the unstrained bulk crystals in HSE06, plus any spin–orbit shift, lined up by the atoms' potentials in each slab's middle, and followed to the interface along any field there. The spin–orbit shifts of PbS are HSE06's own, on that build. They're how far the whole zone's edges move, against the mean potential, when the coupling is turned on.", "check_against_measurements": {"summary": "The valence offsets were compared with published measurements on 103 pairs, whatever face was measured, and the conduction offsets on 40, many of them derived from measured gaps. They were 0.91 and 0.93 eV off (root mean square). Half of the valence offsets were within 0.38 eV, but 19 missed by over 1 eV, and the worst by 3.9 eV. Sorted afterwards, those with a face that is said to be made neutral by a partly filled plane, or with a warning of a field, did no better than predicting no change, and those with a gap of over 6 eV were about 1.2 eV off. The work and the dipole are unchecked. About a fifth of the library was added after this comparison: most of its magnets, ordered alloys and semimetals, every crystal of over 24 atoms, and those with Pr, Nd or a noble gas.", "properties": {"valence offset": {"bar": "missed, with a mean error in a change of 0.92 eV, against a bar of 0.35 and 1.76 for predicting no change", "least_change_taken_as_resolved": "0.95 eV"}, "conduction offset": {"bar": "missed, with a mean error in a change of 0.70 eV, against a bar of 0.35 and 1.42 for predicting no change", "least_change_taken_as_resolved": "0.95 eV"}}}, "known_limit": "Our DFT code often warns that a k-mesh, which is shifted off Γ, lacks the crystal's symmetry. For 107 bulk crystals with that warning, the HSE06 gaps were within 0.1 eV of VASP's. Its effect on the slabs is untested.", "warnings": ["Nothing tests how far the two crystals would react in time, or whether this interface could be grown. Other faces, endings or oxygen contents can give very different values."], "caution": "Some of these results are doubtful; see the notes after them.", "substrate": {"formula": "PbS", "space_group": "Fm-3m", "lattice_lengths_A": [5.944, 5.944, 5.944], "face": "(110)", "cells_in_the_ending": 1, "outer_planes_before_relaxing": "PbS, PbS at 2.1 Å", "on_the_relaxed_bare_face": "each element's outermost atom lies at a depth of 0.0 Å for Pb and 0.1 Å for S", "hse06_gap_eV": 0.3, "r2scan_rvv10_gap_without_spin_orbit_coupling_eV": 0.59, "spin_orbit_coupling_included": true, "bare_ionisation_energy_eV": 4.59, "bare_electron_affinity_eV": 4.29}, "film": {"formula": "AlF3", "space_group": "R-3c", "lattice_lengths_A": [4.795, 4.795, 12.48], "face": "(10-14)", "cells_in_the_ending": 1, "outer_planes_before_relaxing": "F, F at 0.5 Å, Al₂F₂ at 1.5 Å, F₂ at 2.5 Å (the cut goes through a plane of F₂, and leaves it partly filled, with F)", "on_the_relaxed_bare_face": "each element's outermost atom lies at a depth of 0.0 Å for F and 1.5 Å for Al", "note": "The lattice lengths are the unstrained crystal's, and the bare levels the strained film's.", "hse06_gap_eV": 10.75, "r2scan_rvv10_gap_without_spin_orbit_coupling_eV": 9.22, "spin_orbit_coupling_included": false, "bare_ionisation_energy_eV": 14.17, "bare_electron_affinity_eV": 3.42}, "fit": "3 cells of AlF₃(10-14) on 4 of PbS(110), with [3-2-1-1] along [1-10], in 99.9 Å² and 280 atoms; the film is strained by +1.2% and −0.9% in the plane and −0.5% along its normal", "values": {"valence_offset_eV": -6.89, "conduction_offset_eV": 3.55, "work_of_separation_J_per_m2": 0.64, "shortest_distance_across_A": 2.42, "interface_dipole_eV": 2.68, "alignment": "straddling (type I), with the lower conduction edge in PbS and the higher valence edge in PbS"}, "standard_errors": {"work_of_separation_J_per_m2": 0.02, "valence_offset_eV": 0.27, "conduction_offset_eV": 0.27, "interface_dipole_eV": 0.28, "shortest_distance_across_A": 0.02}, "definitions": {"valence_offset_eV": "The film's valence edge less the substrate's.", "conduction_offset_eV": "The film's conduction edge less the substrate's.", "work_of_separation_J_per_m2": "The energy to part the interface into two relaxed slabs, with the film still strained.", "shortest_distance_across_A": "The shortest distance between an atom of the substrate and one of the film.", "interface_dipole_eV": "How far joining raises the film's levels against the substrate's, from where a common vacuum level puts them.", "standard_errors": "Rough allowances for tied endings, a field in a slab, charge in r²SCAN's bands or a semimetal's gap on the k-mesh. They aren't statistical, and leave out the method's own error."}, "search": ["the learned potential PET-MAD, with D3's dispersion, relaxed 30 placings of 3 pairs of endings, and has a work of separation of 0.67 J/m² for this one", "PbS ends, before relaxing and in one cell of its face, in PbS, PbS at 2.1 Å", "AlF₃ ends, before relaxing and in one cell of its face, in F, F at 0.5 Å, Al₂F₂ at 1.5 Å, F₂ at 2.5 Å (the cut goes through a plane of F₂, and leaves it partly filled, with F)"], "other_endings": ["in the same DFT with AlF₃ ending in F₂, Al₂F₂ at 1.5 Å, F₂ at 2.5 Å, F₂ at 3.0 Å, which ranks 0.03 J/m² behind: valence offset −6.84 eV, conduction offset +3.60 eV, dipole +2.76 eV and work of separation 0.61 J/m², with a bare ionisation energy of 14.20 eV for AlF₃ and Al–S nearest across (its joined cell's furthest atom, of F, moved 2.81 Å; less sure, for a rearranged joined cell and a rearranged bare slab)", "in the same DFT with AlF₃ ending in F₂, Al₂F₂ at 1.0 Å, F₂ at 2.0 Å, F₂ at 2.5 Å, which ranks 0.03 J/m² behind: valence offset −7.43 eV, conduction offset +3.01 eV, dipole +2.13 eV and work of separation 0.60 J/m², with a bare ionisation energy of 14.15 eV for AlF₃ and Al–S nearest across (its joined cell's furthest atom, of F, moved 2.21 Å; less sure, for a rearranged joined cell)", "another pair of endings ties with the first, in this ranking or in the potential's alone, so its values could have come first"], "bonding": "shortest distance across 2.42 Å (Al–S, the film's atom first); contacts within 1.17 times their covalent radii and 0.7 Å of both atoms' shortest: Al–S 3.0 per nm² at 2.42–2.53 Å", "structure": {"cell_A": [[8.407, 0.0, 0.0], [0.0, 11.889, 0.0], [0.0, 0.0, 56.0]], "symbols": "Pb S Pb S Pb S Pb S Pb S Pb S Pb S Pb S Pb S Pb S Pb S Pb S Pb S Pb S Pb S Pb S Pb S Pb S Pb S Pb S Pb S Pb S Pb S Pb S Pb S Pb S Pb S Pb S Pb S Pb S Pb S Pb S Pb S Pb S Pb S Pb S Pb S Pb S Pb S Pb S Pb S Pb S Pb S Pb S F F Al Al F F F F F F Al Al F F F F F F Al Al F F F F F F Al Al F F F F F F Al Al F F F F F F Al Al F F F F F F Al Al F F F F F F Al Al F F F F F F Al Al F F F F F F Al Al F F F F F F Al Al F F F F F F Al Al F F F F F F Al Al F F F F F F Al Al F F F F F F Al Al F F F F F F Al Al F F F F F F Al Al F F F F F F Al Al F F F F F F Al Al F F F F F F Al Al F F F F F F Al Al F F F F F F Al Al F F F F F F Al Al F F F F F F Al Al F F F F", "substrate_atoms": 88, "positions_from_the_learned_potential_A": [[0.0, 0.22, 6.75], [8.4, 2.88, 6.82], [2.1, 3.02, 8.67], [2.1, 0.03, 8.6], [8.4, 0.08, 10.97], [0.0, 2.87, 11.0], [2.1, 2.97, 12.99], [2.1, 0.0, 12.99], [0.0, 0.0, 15.09], [0.0, 2.97, 15.09], [2.1, 2.97, 17.2], [2.1, 0.0, 17.2], [0.0, 0.0, 19.3], [0.0, 2.97, 19.3], [2.1, 2.97, 21.4], [2.1, 0.0, 21.4], [8.4, 11.85, 23.42], [8.35, 2.99, 23.53], [2.01, 3.03, 25.78], [2.16, 11.79, 25.59], [8.4, 0.16, 27.39], [8.29, 3.33, 27.63], [0.0, 6.17, 6.75], [8.4, 8.83, 6.82], [2.1, 8.96, 8.67], [2.1, 5.98, 8.6], [8.4, 6.03, 10.97], [0.0, 8.81, 11.0], [2.1, 8.92, 12.99], [2.1, 5.94, 12.99], [0.0, 5.94, 15.09], [0.0, 8.92, 15.09], [2.1, 8.92, 17.2], [2.1, 5.94, 17.2], [0.0, 5.94, 19.3], [0.0, 8.92, 19.3], [2.1, 8.92, 21.4], [2.1, 5.94, 21.4], [8.4, 5.94, 23.43], [0.04, 8.95, 23.41], [2.17, 9.0, 26.15], [2.22, 5.86, 25.53], [0.04, 6.0, 27.26], [0.43, 9.54, 28.3], [4.2, 0.22, 6.75], [4.2, 2.88, 6.82], [6.3, 3.02, 8.67], [6.31, 0.03, 8.6], [4.2, 0.08, 10.97], [4.21, 2.87, 11.0], [6.3, 2.97, 12.99], [6.3, 0.0, 12.99], [4.2, 0.0, 15.09], [4.2, 2.97, 15.09], [6.3, 2.97, 17.2], [6.3, 0.0, 17.2], [4.2, 0.0, 19.3], [4.2, 2.97, 19.3], [6.3, 2.97, 21.4], [6.3, 0.0, 21.4], [4.21, 0.02, 23.5], [4.17, 2.97, 23.41], [6.23, 3.03, 25.76], [6.17, 11.84, 25.61], [4.07, 0.03, 27.72], [4.03, 2.74, 27.88], [4.2, 6.17, 6.75], [4.2, 8.83, 6.82], [6.3, 8.96, 8.67], [6.31, 5.98, 8.6], [4.2, 6.03, 10.97], [4.21, 8.81, 11.0], [6.3, 8.92, 12.99], [6.3, 5.94, 12.99], [4.2, 5.94, 15.09], [4.2, 8.92, 15.09], [6.3, 8.92, 17.2], [6.3, 5.94, 17.2], [4.2, 5.94, 19.3], [4.2, 8.92, 19.3], [6.3, 8.92, 21.4], [6.3, 5.94, 21.4], [4.21, 5.92, 23.48], [4.32, 8.92, 23.65], [6.31, 8.96, 25.61], [6.22, 5.9, 25.54], [4.15, 6.02, 27.76], [4.51, 8.91, 27.78], [6.18, 9.72, 49.25], [1.2, 8.56, 49.22], [6.31, 10.19, 47.68], [0.73, 8.22, 47.68], [8.01, 9.61, 47.55], [1.81, 6.78, 47.56], [7.92, 7.23, 46.83], [6.85, 11.66, 46.83], [5.99, 9.16, 46.27], [1.58, 8.86, 46.26], [2.01, 10.29, 45.28], [7.59, 0.35, 45.28], [0.91, 5.75, 45.25], [0.3, 10.83, 45.26], [6.42, 11.29, 44.3], [8.1, 7.76, 44.31], [1.66, 9.33, 43.78], [5.58, 8.93, 43.78], [6.08, 10.36, 42.79], [0.47, 8.38, 42.79], [7.77, 9.79, 42.79], [1.58, 6.98, 42.8], [7.7, 7.44, 41.8], [6.57, 11.79, 41.8], [5.73, 9.4, 41.31], [1.26, 9.02, 41.31], [1.76, 10.44, 40.31], [7.36, 0.54, 40.31], [0.65, 5.9, 40.31], [0.07, 11.02, 40.31], [6.19, 11.48, 39.31], [7.85, 7.91, 39.31], [1.41, 9.48, 38.82], [5.35, 9.1, 38.82], [5.84, 10.52, 37.83], [0.24, 8.54, 37.83], [7.54, 9.95, 37.82], [1.35, 7.14, 37.83], [7.47, 7.6, 36.83], [6.34, 0.06, 36.83], [5.5, 9.56, 36.34], [1.03, 9.18, 36.34], [1.53, 10.61, 35.34], [7.13, 0.7, 35.34], [0.42, 6.07, 35.34], [8.24, 11.19, 35.35], [3.11, 7.68, 34.41], [7.6, 8.05, 34.27], [1.16, 9.65, 33.84], [5.08, 9.23, 33.8], [5.56, 10.64, 32.82], [0.03, 8.74, 32.83], [7.26, 10.09, 32.77], [1.11, 7.31, 32.82], [7.31, 7.81, 31.7], [3.32, 8.22, 31.98], [5.19, 9.77, 31.21], [0.82, 9.4, 31.34], [1.26, 10.76, 30.23], [3.95, 8.66, 30.34], [0.12, 6.13, 30.32], [8.0, 11.48, 30.43], [6.57, 6.36, 28.86], [2.85, 7.57, 29.59], [0.58, 1.79, 49.25], [4.0, 0.63, 49.22], [0.71, 2.26, 47.68], [3.53, 0.29, 47.68], [2.41, 1.69, 47.55], [4.61, 10.75, 47.56], [2.31, 11.19, 46.83], [1.24, 3.74, 46.83], [0.38, 1.24, 46.27], [4.38, 0.93, 46.26], [4.81, 2.36, 45.28], [1.99, 4.32, 45.28], [3.71, 9.71, 45.25], [3.11, 2.91, 45.26], [0.81, 3.37, 44.3], [2.5, 11.73, 44.31], [4.46, 1.4, 43.78], [8.38, 1.0, 43.78], [0.47, 2.44, 42.79], [3.27, 0.46, 42.79], [2.16, 1.86, 42.79], [4.38, 10.94, 42.8], [2.1, 11.4, 41.8], [0.96, 3.86, 41.8], [0.13, 1.48, 41.31], [4.07, 1.09, 41.31], [4.56, 2.52, 40.31], [1.76, 4.5, 40.31], [3.45, 9.87, 40.31], [2.87, 3.1, 40.31], [0.58, 3.56, 39.31], [2.25, 11.87, 39.31], [4.21, 1.56, 38.82], [8.15, 1.18, 38.82], [0.24, 2.6, 37.83], [3.04, 0.62, 37.83], [1.93, 2.02, 37.82], [4.15, 11.1, 37.83], [1.87, 11.56, 36.83], [0.73, 4.03, 36.83], [8.3, 1.64, 36.34], [3.84, 1.26, 36.34], [4.33, 2.68, 35.34], [1.52, 4.66, 35.34], [3.22, 10.03, 35.34], [2.64, 3.26, 35.35], [5.97, 11.62, 34.3], [2.01, 0.13, 34.27], [3.98, 1.74, 33.81], [7.93, 1.33, 33.82], [0.01, 2.77, 32.87], [2.82, 0.81, 32.77], [1.7, 2.21, 32.78], [3.9, 11.26, 32.81], [1.69, 11.75, 31.73], [6.0, 0.24, 31.85], [8.09, 1.91, 31.28], [3.64, 1.46, 31.2], [4.12, 3.06, 30.33], [6.84, 0.95, 30.52], [2.96, 10.13, 30.19], [2.33, 3.38, 30.41], [1.79, 0.23, 29.22], [6.29, 0.47, 28.99], [3.38, 5.76, 49.25], [6.8, 4.6, 49.22], [3.51, 6.22, 47.68], [6.33, 4.26, 47.68], [5.21, 5.65, 47.55], [7.41, 2.82, 47.56], [5.12, 3.27, 46.83], [4.04, 7.7, 46.83], [3.18, 5.2, 46.27], [7.18, 4.89, 46.26], [7.61, 6.33, 45.28], [4.79, 8.28, 45.28], [6.51, 1.78, 45.25], [5.91, 6.87, 45.26], [3.62, 7.33, 44.3], [5.3, 3.8, 44.31], [7.26, 5.37, 43.78], [2.78, 4.96, 43.78], [3.27, 6.4, 42.79], [6.07, 4.42, 42.79], [4.97, 5.82, 42.79], [7.19, 3.02, 42.8], [4.9, 3.48, 41.8], [3.77, 7.83, 41.8], [2.93, 5.44, 41.31], [6.87, 5.06, 41.31], [7.36, 6.48, 40.31], [4.56, 8.46, 40.31], [6.25, 1.94, 40.31], [5.67, 7.06, 40.31], [3.39, 7.52, 39.31], [5.05, 3.94, 39.31], [7.02, 5.52, 38.82], [2.55, 5.14, 38.82], [3.04, 6.56, 37.83], [5.84, 4.58, 37.83], [4.74, 5.99, 37.82], [6.96, 3.18, 37.83], [4.67, 3.64, 36.83], [3.53, 7.99, 36.83], [2.7, 5.6, 36.34], [6.64, 5.22, 36.34], [7.13, 6.64, 35.34], [4.33, 8.63, 35.34], [6.02, 2.11, 35.34], [5.44, 7.22, 35.35], [0.37, 3.74, 34.31], [4.83, 4.14, 34.44], [6.79, 5.68, 33.85], [2.31, 5.32, 33.85], [2.83, 6.77, 32.93], [5.57, 4.7, 32.95], [4.52, 6.16, 32.89], [6.71, 3.3, 32.9], [4.37, 3.73, 32.04], [0.45, 4.2, 31.78], [2.53, 5.8, 31.44], [6.41, 5.26, 31.44], [6.8, 6.65, 30.51], [1.44, 4.9, 30.47], [5.84, 2.43, 30.41], [5.21, 7.4, 30.52], [4.5, 4.7, 29.85], [1.9, 5.24, 28.87]], "relaxed_positions_A": [[0.0, 0.22, 6.75], [8.4, 2.88, 6.82], [2.1, 3.02, 8.67], [2.1, 0.03, 8.6], [8.4, 0.08, 10.97], [0.0, 2.87, 11.0], [2.1, 2.97, 12.99], [2.1, 0.0, 12.99], [0.0, 0.0, 15.09], [0.0, 2.97, 15.09], [2.1, 2.97, 17.2], [2.1, 0.0, 17.2], [0.0, 0.0, 19.3], [0.0, 2.97, 19.3], [2.1, 2.97, 21.4], [2.1, 0.0, 21.4], [8.4, 11.88, 23.41], [8.35, 2.95, 23.55], [1.99, 3.04, 25.8], [2.17, 11.78, 25.57], [8.41, 0.18, 27.35], [8.26, 3.41, 27.69], [0.0, 6.17, 6.75], [8.4, 8.83, 6.82], [2.1, 8.96, 8.67], [2.1, 5.98, 8.6], [8.4, 6.03, 10.97], [0.0, 8.81, 11.0], [2.1, 8.92, 12.99], [2.1, 5.94, 12.99], [0.0, 5.94, 15.09], [0.0, 8.92, 15.09], [2.1, 8.92, 17.2], [2.1, 5.94, 17.2], [0.0, 5.94, 19.3], [0.0, 8.92, 19.3], [2.1, 8.92, 21.4], [2.1, 5.94, 21.4], [8.4, 5.96, 23.4], [0.04, 8.91, 23.46], [2.19, 8.98, 26.12], [2.23, 5.85, 25.51], [0.04, 6.04, 27.23], [0.42, 9.57, 28.29], [4.2, 0.22, 6.75], [4.2, 2.88, 6.82], [6.3, 3.02, 8.67], [6.31, 0.03, 8.6], [4.2, 0.08, 10.97], [4.21, 2.87, 11.0], [6.3, 2.97, 12.99], [6.3, 0.0, 12.99], [4.2, 0.0, 15.09], [4.2, 2.97, 15.09], [6.3, 2.97, 17.2], [6.3, 0.0, 17.2], [4.2, 0.0, 19.3], [4.2, 2.97, 19.3], [6.3, 2.97, 21.4], [6.3, 0.0, 21.4], [4.21, 0.02, 23.47], [4.16, 2.97, 23.45], [6.24, 3.03, 25.76], [6.17, 11.83, 25.62], [4.08, 0.01, 27.69], [4.03, 2.71, 27.88], [4.2, 6.17, 6.75], [4.2, 8.83, 6.82], [6.3, 8.96, 8.67], [6.31, 5.98, 8.6], [4.2, 6.03, 10.97], [4.21, 8.81, 11.0], [6.3, 8.92, 12.99], [6.3, 5.94, 12.99], [4.2, 5.94, 15.09], [4.2, 8.92, 15.09], [6.3, 8.92, 17.2], [6.3, 5.94, 17.2], [4.2, 5.94, 19.3], [4.2, 8.92, 19.3], [6.3, 8.92, 21.4], [6.3, 5.94, 21.4], [4.21, 5.91, 23.46], [4.3, 8.93, 23.66], [6.33, 8.95, 25.58], [6.21, 5.91, 25.53], [4.17, 6.0, 27.72], [4.51, 8.9, 27.82], [6.17, 9.73, 49.22], [1.19, 8.57, 49.19], [6.31, 10.2, 47.66], [0.72, 8.23, 47.65], [8.01, 9.62, 47.52], [1.8, 6.8, 47.53], [7.91, 7.24, 46.8], [6.84, 11.67, 46.81], [5.98, 9.17, 46.24], [1.57, 8.87, 46.23], [2.0, 10.3, 45.25], [7.59, 0.37, 45.25], [0.9, 5.76, 45.22], [0.3, 10.85, 45.23], [6.41, 11.31, 44.27], [8.1, 7.78, 44.28], [1.65, 9.34, 43.75], [5.57, 8.94, 43.75], [6.07, 10.37, 42.76], [0.46, 8.39, 42.76], [7.76, 9.8, 42.76], [1.58, 6.99, 42.77], [7.7, 7.45, 41.77], [6.56, 11.8, 41.77], [5.72, 9.41, 41.28], [1.26, 9.03, 41.28], [1.75, 10.46, 40.28], [7.35, 0.55, 40.28], [0.64, 5.92, 40.28], [0.06, 11.04, 40.29], [6.18, 11.5, 39.28], [7.85, 7.92, 39.28], [1.41, 9.5, 38.8], [5.35, 9.11, 38.8], [5.84, 10.54, 37.8], [0.23, 8.56, 37.8], [7.53, 9.96, 37.8], [1.34, 7.15, 37.8], [7.47, 7.61, 36.8], [6.33, 0.08, 36.8], [5.49, 9.58, 36.31], [1.03, 9.2, 36.31], [1.52, 10.62, 35.32], [7.12, 0.71, 35.32], [0.41, 6.08, 35.31], [8.24, 11.2, 35.32], [3.12, 7.69, 34.39], [7.61, 8.06, 34.26], [1.15, 9.67, 33.83], [5.07, 9.25, 33.79], [5.55, 10.65, 32.78], [0.03, 8.75, 32.79], [7.25, 10.09, 32.76], [1.11, 7.33, 32.81], [7.31, 7.8, 31.7], [3.32, 8.23, 31.95], [5.18, 9.78, 31.2], [0.82, 9.41, 31.33], [1.26, 10.78, 30.2], [3.94, 8.67, 30.27], [0.11, 6.12, 30.31], [8.0, 11.5, 30.45], [6.56, 6.36, 28.84], [2.8, 7.56, 29.62], [0.57, 1.81, 49.22], [4.0, 0.65, 49.19], [0.7, 2.27, 47.66], [3.53, 0.31, 47.65], [2.4, 1.7, 47.52], [4.61, 10.76, 47.53], [2.31, 11.21, 46.8], [1.24, 3.75, 46.81], [0.38, 1.25, 46.24], [4.37, 0.94, 46.23], [4.8, 2.38, 45.25], [1.98, 4.33, 45.25], [3.7, 9.72, 45.22], [3.1, 2.92, 45.23], [0.81, 3.38, 44.27], [2.49, 11.74, 44.28], [4.45, 1.41, 43.75], [8.38, 1.01, 43.75], [0.47, 2.45, 42.76], [3.27, 0.47, 42.76], [2.16, 1.87, 42.76], [4.38, 10.95, 42.77], [2.09, 11.41, 41.77], [0.96, 3.88, 41.77], [0.12, 1.49, 41.28], [4.06, 1.11, 41.28], [4.55, 2.53, 40.28], [1.75, 4.51, 40.28], [3.44, 9.88, 40.28], [2.86, 3.11, 40.29], [0.58, 3.57, 39.28], [2.24, 11.88, 39.28], [4.21, 1.57, 38.8], [8.15, 1.19, 38.8], [0.23, 2.61, 37.8], [3.03, 0.63, 37.8], [1.93, 2.04, 37.8], [4.15, 11.12, 37.8], [1.86, 11.58, 36.8], [0.73, 4.04, 36.8], [8.3, 1.65, 36.31], [3.83, 1.27, 36.31], [4.32, 2.69, 35.32], [1.52, 4.68, 35.32], [3.21, 10.04, 35.31], [2.63, 3.27, 35.32], [5.97, 11.63, 34.28], [2.01, 0.14, 34.27], [3.97, 1.75, 33.8], [7.92, 1.35, 33.81], [0.01, 2.79, 32.84], [2.82, 0.82, 32.73], [1.69, 2.21, 32.78], [3.9, 11.28, 32.81], [1.69, 11.74, 31.74], [6.0, 0.25, 31.84], [8.08, 1.91, 31.28], [3.66, 1.47, 31.22], [4.13, 3.07, 30.29], [6.84, 0.96, 30.5], [2.95, 10.15, 30.19], [2.34, 3.4, 30.39], [1.78, 0.26, 29.23], [6.28, 0.45, 28.99], [3.37, 5.77, 49.22], [6.8, 4.61, 49.19], [3.51, 6.24, 47.66], [6.33, 4.27, 47.65], [5.2, 5.66, 47.52], [7.41, 2.83, 47.53], [5.11, 3.28, 46.8], [4.04, 7.71, 46.81], [3.18, 5.21, 46.24], [7.17, 4.91, 46.23], [7.61, 6.34, 45.25], [4.79, 8.29, 45.25], [6.5, 1.8, 45.22], [5.9, 6.88, 45.23], [3.61, 7.34, 44.27], [5.29, 3.81, 44.28], [7.26, 5.38, 43.75], [2.77, 4.98, 43.75], [3.27, 6.41, 42.76], [6.07, 4.43, 42.76], [4.96, 5.84, 42.76], [7.18, 3.03, 42.77], [4.9, 3.49, 41.77], [3.76, 7.84, 41.77], [2.92, 5.45, 41.28], [6.86, 5.07, 41.28], [7.36, 6.49, 40.28], [4.55, 8.48, 40.28], [6.25, 1.95, 40.28], [5.66, 7.07, 40.29], [3.38, 7.53, 39.28], [5.05, 3.96, 39.28], [7.01, 5.53, 38.8], [2.54, 5.15, 38.8], [3.04, 6.57, 37.8], [5.84, 4.59, 37.8], [4.73, 6.0, 37.8], [6.95, 3.19, 37.8], [4.67, 3.65, 36.8], [3.53, 8.0, 36.8], [2.69, 5.61, 36.31], [6.63, 5.23, 36.31], [7.12, 6.66, 35.32], [4.32, 8.64, 35.32], [6.02, 2.12, 35.31], [5.43, 7.24, 35.32], [0.36, 3.75, 34.3], [4.82, 4.15, 34.41], [6.78, 5.68, 33.84], [2.3, 5.34, 33.84], [2.83, 6.79, 32.88], [5.56, 4.71, 32.91], [4.51, 6.17, 32.88], [6.72, 3.33, 32.9], [4.37, 3.74, 32.02], [0.46, 4.21, 31.77], [2.51, 5.8, 31.43], [6.41, 5.28, 31.43], [6.8, 6.66, 30.49], [1.43, 4.91, 30.43], [5.84, 2.42, 30.41], [5.21, 7.41, 30.51], [4.51, 4.72, 29.87], [1.91, 5.27, 28.84]], "largest_force_eV_per_A": 0.211}, "notes_on_the_results": {"warnings": ["Spin–orbit coupling may close or invert PbS's gap, so its edges may be out by a few tenths of an eV.", "AlF₃'s bare levels, and so the dipole, are those of its partly filled plane, and may be far from a real surface's. So may the line-up, where the crystals hardly bond.", "The joined cell has rearranged, moving an atom of F in AlF₃ by 2.9 Å, and another search could end elsewhere.", "Alone, the slab of AlF₃ has rearranged, moving an atom of F by 2.0 Å, much as in the joined cell. Its bare levels are that slab's, and the work is measured against it.", "The comparison with measurements had no search of the whole zone, and took every spin–orbit shift from r²SCAN, so it doesn't test how the edges of PbS are found here."]}, "run_times": ["structure search with the learned potential PET-MAD and D3 (280 atoms): 1,171 s on 16 vCPUs (AMD EPYC).", "r²SCAN+rVV10 potentials and edges of a bulk crystal in our DFT code, 2 runs (2 to 8 atoms): 5 to 9 s each on 16 vCPUs (AMD EPYC).", "HSE06 band edges of a bulk crystal in our DFT code, 2 runs (2 to 8 atoms): 8 to 10 s each on 16 vCPUs (AMD EPYC, Intel Xeon).", "r²SCAN+rVV10 relaxation of a slab in our DFT code, 7 runs (88 to 280 atoms): 93 to 2,878 s each on 16 vCPUs (AMD EPYC, Intel Xeon).", "r²SCAN+rVV10 single point of a slab in our DFT code, 3 runs (280 atoms): 167 to 519 s each on 60 vCPUs (AMD EPYC, Intel Xeon).", "r²SCAN+rVV10 single point of a slab in our DFT code, 4 runs (88 to 192 atoms): 52 to 94 s each on 16 vCPUs (AMD EPYC).", "HSE06 band edges of PbS, at listed points and over the zone, in our DFT code (2 atoms): 9 s on 16 vCPUs (AMD EPYC).", "HSE06 band edges of PbS over the zone, without and with spin–orbit coupling, each started from r²SCAN, in our DFT code (2 atoms): 54 s on 16 vCPUs (Intel Xeon).", "HSE06 band edges of AlF₃, at listed points and over the zone, in our DFT code (8 atoms): 11 s on 16 vCPUs (AMD EPYC)."]}